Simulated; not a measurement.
{"material": "P6₃/mmc Nb₂GaC(0001) on Fm-3m BaO(100)", "family": "metals on semiconductors and insulators", "design": {"substrate": "BaO", "film": "Nb2GaC", "fit": 1}, "method": "One abrupt interface between two stoichiometric slabs in vacuum, at 0 K, with the film strained to the substrate. Indices are on the axes of each space group's standard setting. Each crystal was relaxed beforehand in r²SCAN+rVV10 in VASP. The learned potential PET-MAD ranked its faces and endings, and with D3 chose the arrangement, and but for magnetic metals and some other magnets set the film's thinning and inner displacements and each slab's far face, which DFT holds as they are. r²SCAN+rVV10 in our DFT code (PAW, 480 eV, dipole correction) relaxed up to 6 Å on each side of the interface, and the same atoms of each slab alone, for up to three pairs of endings. The values are those of the pair with the highest work of separation less the cost of its two cuts, which is the potential's less what the bare slabs gain in DFT. Band edges are those of the unstrained bulk crystals in HSE06, plus any spin–orbit shift from r²SCAN in VASP, lined up by the atoms' potentials in each slab's middle, and followed to the interface along any field there.", "check_against_measurements": {"summary": "The barriers were compared with published measurements on 249 pairs, whatever face was measured and with a pair's two barriers related by its measured gap, and were 0.45 eV off for electrons and 0.53 for holes (root mean square), with the largest misses on wide gaps. Their differences between two substrates under one metal beat predicting none, though for electrons only narrowly without the gaps of over 5 eV, but those between two metals on one substrate didn't: they were 0.44 eV off against 0.38, though 70% of those measured at 0.2 eV or more had the right sign. The works were compared with those of 62 pairs, mostly from liquid drops on ceramics or glass and then raised by 28% (the median by which the solid metals' calculated surface energies exceed their liquids' measured surface tensions), and were 0.76 J/m² too high on average, most of all on nitrides, SiC and diamond, and their differences were worse than predicting none (1.04 against 0.54 J/m²). The dipole is unchecked. Where two metals' barriers were calculated to differ by 0.65 eV or more, the measured difference was typically a third of that, so a ranking of metals is the calculation's, and may not hold in real contacts. The 25 electron barriers that were calculated at 0.6 eV or less, with 1.5 eV or more for holes, were 0.5 eV too low on average. About a fifth of the library was added after this comparison: most of its magnets, ordered alloys and semimetals, every crystal of over 24 atoms, and those with Pr, Nd or a noble gas. Eleven electron barriers with those metals, seven of them Cr's, were then 0.77 eV off, or 0.43 without Cr on BN, which was 2.2 eV too low. Three more were stopped unfinished.", "properties": {"electron barrier": {"bar": "missed, with an error in a change of substrate of 0.63 eV, against a bar of 0.40 and 1.31 for predicting no change", "least_change_taken_as_resolved": "0.65 eV"}, "hole barrier": {"bar": "missed, with an error in a change of substrate of 0.80 eV, against a bar of 0.40 and 1.71 for predicting no change", "least_change_taken_as_resolved": "0.8 eV"}}, "failed": {"a barrier's change between two metals on one substrate": "an error of 0.44 eV, against a bar of 0.40 and 0.38 for predicting no change", "work of separation": "an error in a change of 1.04 J/m², against a bar of 0.45 and 0.54 for predicting no change"}}, "known_limit": "Against measurements of liquid metals on crystals with a gap, this method's works of separation did worse than predicting no change. They are those of ideal, clean faces, and can be many times the measured ones, above all on diamond, SiC and nitrides. Our DFT code often warns that a k-mesh, which is shifted off Γ, lacks the crystal's symmetry. For 107 bulk crystals with that warning, the HSE06 gaps were within 0.1 eV of VASP's. Its effect on the slabs is untested.", "warnings": ["Nothing tests how far the two crystals would react in time, or whether this interface could be grown. Other faces, endings or oxygen contents can give very different values."], "caution": "Some of these results are doubtful; see the notes after them.", "substrate": {"formula": "BaO", "space_group": "Fm-3m", "lattice_lengths_A": [5.516, 5.516, 5.516], "face": "(100)", "cells_in_the_ending": 1, "outer_planes_before_relaxing": "BaO, BaO at 2.8 Å", "on_the_relaxed_bare_face": "each element's outermost atom lies at a depth of 0.0 Å for Ba and 0.1 Å for O", "hse06_gap_eV": 3.23, "r2scan_rvv10_gap_without_spin_orbit_coupling_eV": 2.27, "spin_orbit_coupling_included": true, "bare_ionisation_energy_eV": 4.07, "bare_electron_affinity_eV": 0.85}, "film": {"formula": "Nb2GaC", "space_group": "P6_3/mmc", "lattice_lengths_A": [3.126, 3.126, 13.54], "face": "(0001)", "cells_in_the_ending": 1, "outer_planes_before_relaxing": "Nb, C at 1.2 Å, Nb at 2.5 Å", "on_the_relaxed_bare_face": "each element's outermost atom lies at a depth of 0.0 Å for Nb, 1.1 Å for C and 4.6 Å for Ga", "note": "The lattice lengths are the unstrained crystal's, and the bare levels the strained film's.", "bare_work_function_eV": 4.76}, "fit": "9 cells of Nb₂GaC(0001) on 5 of BaO(100), with [1-100] along [001], in 76.1 Å² and 142 atoms; the film is strained by +1.9% and −2.0% in the plane and +0.1% along its normal", "values": {"electron_barrier_eV": -0.0, "hole_barrier_eV": 3.23, "work_of_separation_J_per_m2": 1.16, "shortest_distance_across_A": 2.06, "interface_dipole_eV": 3.92}, "standard_errors": {"electron_barrier_eV": 0.2, "hole_barrier_eV": 0.2, "interface_dipole_eV": 0.2}, "definitions": {"electron_barrier_eV": "The substrate's conduction edge less the Fermi level.", "hole_barrier_eV": "The Fermi level less the substrate's valence edge.", "work_of_separation_J_per_m2": "The energy to part the interface into two relaxed slabs, with the film still strained.", "shortest_distance_across_A": "The shortest distance between an atom of the substrate and one of the film.", "interface_dipole_eV": "How far joining raises the film's levels against the substrate's, from where a common vacuum level puts them.", "standard_errors": "Rough allowances for tied endings, a field in a slab, charge in r²SCAN's bands or a semimetal's gap on the k-mesh. They aren't statistical, and leave out the method's own error."}, "search": ["the learned potential PET-MAD, with D3's dispersion, relaxed 32 placings of 2 pairs of endings, and has a work of separation of 1.49 J/m² for this one", "BaO ends, before relaxing and in one cell of its face, in BaO, BaO at 2.8 Å", "Nb₂GaC ends, before relaxing and in one cell of its face, in Nb, C at 1.2 Å, Nb at 2.5 Å"], "other_endings": ["in the same DFT with Nb₂GaC ending in Ga, Nb at 2.2 Å, which ranks 0.68 J/m² behind: electron barrier 2.21 eV, hole barrier 1.02 eV, dipole +1.34 eV and work of separation 0.50 J/m², with a bare work function of 4.39 eV for Nb₂GaC and Ga–Ba nearest across (its joined cell's furthest atom, of Ga, moved 0.22 Å)"], "bonding": "shortest distance across 2.06 Å (Nb–O, the film's atom first); contacts within 1.17 times their covalent radii and 0.7 Å of both atoms' shortest: Nb–O 5.3 per nm² at 2.06–2.07 Å, Nb–Ba 6.6 per nm² at 2.74–3.08 Å", "structure": {"cell_A": [[3.901, 3.901, 0.0], [-11.702, 7.801, 0.0], [0.0, 0.0, 44.8]], "symbols": "Ba O Ba O Ba O Ba O Ba O Ba O Ba O Ba O Ba O Ba O Ba O Ba O Ba O Ba O Ba O Ba O Ba O Ba O Ba O Ba O Ba O Ba O Ba O Ba O Ba O Ba O Ba O Ba O Ba O Ba O Ba O Ba O Ba O Ba O Ba O Ga Nb C Nb Ga Nb C Nb Ga Nb C Nb Ga Nb C Nb Ga Nb C Nb Ga Nb C Nb Ga Nb C Nb Ga Nb C Nb Ga Nb C Nb Ga Nb C Nb Ga Nb C Nb Ga Nb C Nb Ga Nb C Nb Ga Nb C Nb Ga Nb C Nb Ga Nb C Nb Ga Nb C Nb Ga Nb C Nb", "substrate_atoms": 70, "positions_from_the_learned_potential_A": [[-7.8, 11.7, 7.09], [-5.86, 9.74, 7.23], [-5.85, 9.76, 9.82], [3.89, 3.9, 9.77], [3.9, 3.9, 12.6], [-5.85, 9.75, 12.6], [-5.85, 9.75, 15.36], [3.9, 3.9, 15.36], [3.9, 3.9, 18.12], [-5.85, 9.75, 18.12], [-5.84, 9.75, 20.74], [-0.06, 0.07, 20.85], [-7.79, 7.78, 23.72], [-5.8, 9.77, 23.21], [-3.9, 7.8, 7.09], [-1.96, 5.84, 7.23], [-1.95, 5.85, 9.82], [-3.91, 7.81, 9.77], [-3.9, 7.8, 12.6], [-1.95, 5.85, 12.6], [-1.95, 5.85, 15.36], [-3.9, 7.8, 15.36], [-3.9, 7.8, 18.12], [-1.95, 5.85, 18.12], [-1.97, 5.87, 20.95], [-3.83, 7.73, 20.85], [-3.83, 3.83, 23.78], [-2.23, 6.13, 24.07], [-7.8, 7.8, 7.09], [-5.86, 5.84, 7.23], [-5.85, 5.85, 9.82], [-7.81, 7.81, 9.77], [-7.8, 7.8, 12.6], [-5.85, 5.85, 12.6], [-5.85, 5.85, 15.36], [-7.8, 7.8, 15.36], [-7.8, 7.8, 18.12], [-5.85, 5.85, 18.12], [-5.84, 5.84, 20.81], [-7.79, 7.81, 20.97], [-4.04, 7.92, 23.5], [-5.72, 5.71, 24.08], [-0.0, 3.9, 7.09], [-9.76, 9.74, 7.23], [1.95, 1.95, 9.82], [-0.01, 3.9, 9.77], [-0.0, 3.9, 12.6], [1.95, 1.95, 12.6], [1.95, 1.95, 15.36], [-0.0, 3.9, 15.36], [-0.0, 3.9, 18.12], [1.95, 1.95, 18.12], [1.95, 1.95, 20.82], [-0.0, 3.9, 21.07], [-7.66, 11.54, 23.5], [1.83, 2.06, 24.08], [-3.9, 3.9, 7.09], [-1.96, 1.94, 7.23], [-1.95, 1.95, 9.82], [-3.91, 3.9, 9.77], [-3.9, 3.9, 12.6], [-1.95, 1.95, 12.6], [-1.95, 1.95, 15.36], [-3.9, 3.9, 15.36], [-3.9, 3.9, 18.12], [-1.95, 1.95, 18.12], [-1.94, 1.94, 20.84], [-3.9, 3.91, 21.08], [-0.04, 3.96, 23.78], [-1.64, 1.63, 24.12], [0.45, 0.84, 37.71], [-1.3, 1.27, 35.6], [3.02, 3.43, 34.38], [0.42, 0.82, 33.15], [-1.33, 1.24, 30.99], [0.39, 0.85, 28.78], [3.01, 3.45, 27.52], [-1.39, 1.37, 26.16], [-1.72, 3.01, 37.71], [-3.47, 3.43, 35.6], [0.86, 5.59, 34.38], [-1.75, 2.99, 33.15], [-3.49, 3.4, 30.99], [-1.72, 2.99, 28.84], [0.9, 5.61, 27.64], [-3.47, 3.45, 26.53], [1.31, 3.88, 37.71], [-0.44, 4.3, 35.6], [-0.01, 2.56, 34.38], [1.28, 3.86, 33.15], [-0.46, 4.27, 30.99], [1.33, 3.83, 28.78], [0.02, 2.52, 27.55], [-0.41, 4.3, 26.54], [-3.89, 5.18, 37.71], [-5.64, 5.6, 35.6], [-5.21, 3.86, 34.38], [-3.92, 5.16, 33.15], [-5.66, 5.57, 30.99], [-3.94, 5.2, 28.78], [-5.25, 3.88, 27.54], [-5.69, 5.66, 26.13], [-0.85, 6.04, 37.71], [-2.6, 6.47, 35.6], [-2.18, 4.73, 34.38], [-0.88, 6.02, 33.15], [-2.63, 6.44, 30.99], [-0.88, 6.05, 28.84], [-2.17, 4.77, 27.64], [-2.49, 6.38, 26.16], [-6.05, 7.34, 37.71], [-7.81, 7.77, 35.6], [-7.38, 6.03, 34.38], [-6.08, 7.32, 33.15], [-7.83, 7.74, 30.99], [-6.06, 7.29, 28.84], [-7.35, 6.01, 27.63], [-7.79, 7.78, 26.56], [-3.02, 8.21, 37.71], [-4.77, 8.63, 35.6], [-4.34, 6.89, 34.38], [-3.05, 8.19, 33.15], [-4.79, 8.61, 30.99], [-3.02, 8.16, 28.78], [-4.32, 6.88, 27.51], [-4.78, 8.65, 26.5], [-8.22, 9.51, 37.71], [1.73, 2.13, 35.6], [-9.55, 8.19, 34.38], [-8.25, 9.49, 33.15], [1.71, 2.1, 30.99], [-8.28, 9.51, 28.84], [-9.56, 8.22, 27.63], [1.79, 2.08, 26.13], [-9.09, 6.48, 37.71], [-6.94, 10.8, 35.6], [-6.51, 9.06, 34.38], [-9.12, 6.46, 33.15], [-6.96, 10.77, 30.99], [-9.11, 6.46, 28.88], [-6.49, 9.08, 27.68], [-6.92, 10.79, 26.5]], "relaxed_positions_A": [[-7.8, 11.7, 7.09], [-5.86, 9.74, 7.23], [-5.85, 9.76, 9.82], [3.89, 3.9, 9.77], [3.9, 3.9, 12.6], [-5.85, 9.75, 12.6], [-5.85, 9.75, 15.36], [3.9, 3.9, 15.36], [3.9, 3.9, 18.12], [-5.85, 9.75, 18.12], [-5.85, 9.74, 20.71], [-0.06, 0.08, 20.83], [-7.81, 7.77, 23.59], [-5.75, 9.84, 23.12], [-3.9, 7.8, 7.09], [-1.96, 5.84, 7.23], [-1.95, 5.85, 9.82], [-3.91, 7.81, 9.77], [-3.9, 7.8, 12.6], [-1.95, 5.85, 12.6], [-1.95, 5.85, 15.36], [-3.9, 7.8, 15.36], [-3.9, 7.8, 18.12], [-1.95, 5.85, 18.12], [-1.97, 5.87, 20.95], [-3.82, 7.73, 20.83], [-3.84, 3.82, 23.73], [-2.28, 6.15, 24.07], [-7.8, 7.8, 7.09], [-5.86, 5.84, 7.23], [-5.85, 5.85, 9.82], [-7.81, 7.81, 9.77], [-7.8, 7.8, 12.6], [-5.85, 5.85, 12.6], [-5.85, 5.85, 15.36], [-7.8, 7.8, 15.36], [-7.8, 7.8, 18.12], [-5.85, 5.85, 18.12], [-5.84, 5.83, 20.91], [-7.79, 7.81, 20.88], [-4.11, 7.95, 23.52], [-5.71, 5.69, 24.0], [-0.0, 3.9, 7.09], [-9.76, 9.74, 7.23], [1.95, 1.95, 9.82], [-0.01, 3.9, 9.77], [0.0, 3.9, 12.6], [1.95, 1.95, 12.6], [1.95, 1.95, 15.36], [0.0, 3.9, 15.36], [0.0, 3.9, 18.12], [1.95, 1.95, 18.12], [1.93, 1.95, 20.91], [0.01, 3.89, 21.02], [-7.64, 11.48, 23.51], [1.81, 2.08, 24.0], [-3.9, 3.9, 7.09], [-1.96, 1.94, 7.23], [-1.95, 1.95, 9.82], [-3.91, 3.9, 9.77], [-3.9, 3.9, 12.6], [-1.95, 1.95, 12.6], [-1.95, 1.95, 15.36], [-3.9, 3.9, 15.36], [-3.9, 3.9, 18.12], [-1.95, 1.95, 18.12], [-1.93, 1.93, 20.94], [-3.9, 3.91, 21.02], [-0.07, 3.94, 23.74], [-1.64, 1.6, 24.08], [0.45, 0.85, 37.62], [-1.3, 1.27, 35.52], [3.02, 3.43, 34.3], [0.42, 0.83, 33.07], [-1.33, 1.25, 30.91], [0.4, 0.86, 28.71], [3.0, 3.45, 27.43], [-1.39, 1.36, 26.11], [-1.72, 3.02, 37.62], [-3.47, 3.44, 35.52], [0.86, 5.6, 34.3], [-1.75, 3.0, 33.07], [-3.49, 3.41, 30.91], [-1.73, 2.99, 28.75], [0.9, 5.61, 27.54], [-3.47, 3.48, 26.43], [1.31, 3.88, 37.62], [-0.44, 4.31, 35.52], [-0.01, 2.57, 34.3], [1.29, 3.86, 33.07], [-0.46, 4.28, 30.91], [1.32, 3.84, 28.7], [0.01, 2.52, 27.47], [-0.4, 4.3, 26.43], [-3.89, 5.18, 37.62], [-5.64, 5.61, 35.52], [-5.21, 3.87, 34.3], [-3.92, 5.16, 33.07], [-5.66, 5.58, 30.91], [-3.93, 5.19, 28.7], [-5.25, 3.88, 27.47], [-5.72, 5.63, 26.07], [-0.85, 6.05, 37.62], [-2.6, 6.47, 35.52], [-2.18, 4.74, 34.3], [-0.88, 6.03, 33.07], [-2.63, 6.45, 30.91], [-0.89, 6.05, 28.74], [-2.17, 4.77, 27.54], [-2.51, 6.38, 26.11], [-6.05, 7.35, 37.62], [-7.8, 7.77, 35.52], [-7.38, 6.04, 34.3], [-6.08, 7.33, 33.07], [-7.83, 7.75, 30.91], [-6.05, 7.3, 28.75], [-7.33, 6.03, 27.56], [-7.79, 7.79, 26.46], [-3.02, 8.22, 37.62], [-4.77, 8.64, 35.52], [-4.34, 6.9, 34.3], [-3.05, 8.2, 33.07], [-4.79, 8.61, 30.91], [-3.02, 8.17, 28.71], [-4.32, 6.87, 27.42], [-4.76, 8.67, 26.42], [-8.22, 9.52, 37.62], [1.73, 2.14, 35.52], [-9.55, 8.2, 34.3], [-8.25, 9.5, 33.07], [1.71, 2.11, 30.91], [-8.28, 9.52, 28.75], [-9.55, 8.24, 27.56], [1.76, 2.06, 26.07], [-9.09, 6.48, 37.62], [-6.94, 10.81, 35.52], [-6.51, 9.07, 34.3], [-9.12, 6.46, 33.07], [-6.96, 10.78, 30.91], [-9.1, 6.48, 28.78], [-6.5, 9.08, 27.59], [-6.9, 10.82, 26.42]], "largest_force_eV_per_A": 0.06}, "notes_on_the_results": {"warnings": ["The Fermi level has reached r²SCAN's own conduction band, whose carriers hold it back, so the barriers are less sure. The edges are read just behind the relaxed atoms.", "A negative barrier's size isn't reliable, since the edges were corrected after the charge had settled, and the k-mesh misses the band's extremum. It means that there is little or no barrier, and that the other is about the gap."]}, "run_times": ["structure search with the learned potential PET-MAD and D3 (142 atoms): 117 s on 16 vCPUs (Intel Xeon).", "r²SCAN+rVV10 potentials and edges of a bulk crystal in our DFT code (2 atoms): 4 s on 16 vCPUs (AMD EPYC).", "HSE06 band edges of a bulk crystal in our DFT code (2 atoms): 5 s on 16 vCPUs (AMD EPYC).", "r²SCAN+rVV10 relaxation of a slab in our DFT code, 5 runs (70 to 142 atoms): 73 to 642 s each on 16 vCPUs (AMD EPYC, Intel Xeon).", "r²SCAN+rVV10 single point of a slab in our DFT code, 5 runs (70 to 142 atoms): 43 to 339 s each on 16 vCPUs (AMD EPYC)."]}